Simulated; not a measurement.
{"formula": "Ba2Ca3Sb4", "space_group": "P2_1/c", "property": "band gap", "method": {"name": "HSE06, without phonons or spin–orbit coupling, but for the values that name the coupling", "program": "dft"}, "notes": ["HSE06's band edges were sought on its k-mesh, at points where the ground state's bands lie at or near their edges, and where its own levels pointed to a narrower gap. So a place that symmetry doesn't fix is usually taken from those bands, and is only rough.", "The change that spin–orbit coupling makes to the gap is from HSE06 made self-consistent with it.", "In our tests on 16 gaps under 4 eV, HSE06 with the coupling was 0.2 eV narrower than measured on average, and it can be 1 eV narrower in an ionic crystal.", "Coordinates of k are in the reciprocal axes of the conventional cell."], "values": {"band_gap_eV": 0.99, "gap_type": "indirect", "valence_top_at": "Γ", "conduction_bottom_at": "near k = (0.36, 0.07, −0.53)", "least_direct_gap_eV": 1.02, "least_direct_gap_at": "zone-boundary point k = (0.5, 0, 0)", "band_gap_with_spin_orbit_eV": 0.89, "gap_type_with_spin_orbit": "indirect, but nearly direct", "least_direct_gap_with_spin_orbit_eV": 0.9}, "structure": {"cell": {"a": 8.249, "b": 9.085, "c": 8.543, "beta": 108.26}, "sites": [["Ba", "4e", 0.3043, 0.1751, 0.4438], ["Ca", "2a", 0, 0, 0], ["Ca", "4e", 0.2321, 0.6434, 0.2156], ["Sb", "4e", 0.0118, 0.6487, 0.8397], ["Sb", "4e", 0.4176, 0.5378, 0.6259]], "relaxed_in": "r²SCAN+rVV10", "starting_structure": "a guess, made by putting other elements into another crystal's structure, and relaxing or resizing it with learned potentials"}, "ground_state": {"method": "r²SCAN+rVV10", "program": "dft", "energy_above_hull_meV_per_atom": 0, "band_gap_eV": 0.73, "band_gap_with_spin_orbit_eV": 0.63, "magnetic_order": "none"}, "notes_on_the_results": {"on_the_method": {"known_error": "In our tests on 27 semiconductors to which it gave under 1 eV, HSE06 missed the measured gap by 0.2 eV on average."}}, "run_times": {"this_property": ["HSE06 single point with band energies (18 atoms, 24 k-points, bands at 6 k-points): 39 s on 32 vCPUs (AMD EPYC).", "HSE06 single point with band energies (18 atoms, 6 k-points, bands at 2 k-points): 38 s on 16 vCPUs (AMD EPYC).", "HSE06+SOC single point with band energies (18 atoms, 6 k-points, bands at 2 k-points): 2.5 min on 32 vCPUs (AMD EPYC).", "Together these used 1.8 vCPU-hours."]}}